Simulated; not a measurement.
{"formula": "CaPd5Si3", "space_group": "Pnma", "property": "orbital make-up of the electronic states", "method": {"name": "r²SCAN, with Löwdin's projections of the states", "program": "our DFT code", "known_error": "In our tests on 61 crystals, our DFT code and VASP agreed within 0.05 eV on a centre and 1 point on a share nine times in ten, but another choice of orbitals often changes a share by 10 to 60% of itself, and typically moves a centre by 0.1 eV, or by 0.3 for an early metal's d and 0.7 for a metal's p."}, "notes": ["Our DFT code projects the states on free atoms' orbitals, made orthogonal by Löwdin's method, and our own script averages over energy, so counts and shares are approximate.", "A shell's centre is the mean energy of the middle 80% of its filled states, over all its element's atoms, and its marks are the means around their 10% and 90% points. Its count includes its share of the bonds, so a formally empty shell has one too.", "Energies are from the Fermi level, and states are counted down to −12 eV, or −17 for Si 3p. A shell may have gaps between its marks, so its centre is a mean and needn't be a level. Weight in a distant band can pull a mark far out, and the centre too.", "Densities of states are of both spins, and are converged to about 5%, except beside narrow peaks and in dips. Those at the Fermi level are averaged over about 0.1 eV, so beside a steep edge they take in its tail.", "The rest of the states lies in shells that aren't named, such as most elements' outer s, or in no orbital, as between the atoms. Most metals' empty p shells aren't projected on, so their neighbours' counts and shares take in part of that weight.", "The empty d shell of Ca is projected on for the shares, and not for the counts.", "The d shell of Ca is wide enough to take in part of the neighbours' states, so its weight at the Fermi level can be too high."], "values": {"filled_shells": {"Pd 4d": {"electrons_per_atom": 9.3, "centre_eV": -3.92, "lower_mark_eV": -5.9, "upper_mark_eV": -2.1}, "Si 3p": {"electrons_per_atom": 2.9, "centre_eV": -3.94, "lower_mark_eV": -6.3, "upper_mark_eV": -0.7}}, "states_at_the_fermi_level_per_eV_per_atom": 0.36, "mean_states_per_eV_per_atom_in_ranges_from_the_fermi_level": {"−1.5 to 0 eV": 0.36, "−0.3 to 0 eV": 0.34, "0 to 0.3 eV": 0.32, "0 to 1.5 eV": 0.36}, "shares_at_the_fermi_level_percent": {"Si 3p": 39, "Pd 4d": 34, "Ca 3d": 12, "the rest": 15}, "states_at_the_fermi_level_per_eV_per_atom_of_its_element": {"Ca 3d": 0.39, "Pd 4d": 0.22, "Si 3p": 0.42}}, "structure": {"cell": {"a": 19.531, "b": 3.994, "c": 7.297}, "sites": [["Ca", "4c", 0.1429, 0.25, 0.1238], ["Pd", "4c", 0.0122, 0.25, 0.3776], ["Pd", "4c", 0.1162, 0.25, 0.6465], ["Pd", "4c", 0.297, 0.25, 0.9377], ["Pd", "4c", 0.2993, 0.25, 0.332], ["Pd", "4c", 0.4927, 0.25, 0.6263], ["Si", "4c", 0.2395, 0.25, 0.6343], ["Si", "4c", 0.4164, 0.25, 0.9071], ["Si", "4c", 0.4236, 0.25, 0.3501]], "relaxed_in": "r²SCAN", "starting_structure": "a guess, made by putting other elements into another crystal's structure, and relaxing or resizing it with learned potentials"}, "ground_state": {"method": "r²SCAN", "program": "our DFT code", "energy_above_hull_meV_per_atom": 0, "magnetic_order": "none"}, "notes_on_the_results": {"notes": ["Within 1.5 eV of the Fermi level the density of states, per eV and atom and averaged over about 0.1 eV, is highest (0.43) at −0.80 eV. Within 1.5 eV of the Fermi level it is lowest (0.30) at +0.20 eV."]}, "run_times": {"this_property": ["Our DFT code, r²SCAN single point with density of states, 2 runs (36 atoms, 135 k-points, 612-point k-mesh for the density of states): 5.5 to 6.2 min each on 16 vCPUs (Intel Xeon).", "Of these, the runs added for the analysis of the shells (methods run: r²SCAN) used 1.7 vCPU-hours.", "Of these, the runs added for the analysis of the Fermi level (methods run: r²SCAN) used 88 vCPU-minutes.", "A calculation may also rest on runs that weren't added for it."]}}